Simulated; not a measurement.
{"formula": "Y2Ni3AgSn4", "space_group": "P-4m2", "property": "plasma frequency and Fermi velocity", "method": {"name": "r²SCAN", "program": "The DFT code and BoltzTraP2 26.3.1", "known_error": "In our tests on 28 metals, its plasma frequencies missed the measured ones by 13% in the median and were mostly too high, most of all in the magnets Fe and FeSn, at 1.7 and 2.6 times the measured."}, "notes": ["BoltzTraP2 interpolated the bands from 252 irreducible k-points. The sums over the Fermi surface are at 300 K, without spin–orbit coupling. The plasma frequency is Drude's, unscreened. All electrons are taken to have one mean free path λ, which isn't calculated. Correlations that make electrons heavier are left out."], "structure": {"cell": {"a": 4.37, "c": 10.466}, "sites": [["Y", "2g", 0, 0.5, 0.2508], ["Ni", "1a", 0, 0, 0], ["Ni", "2g", 0, 0.5, 0.6229], ["Ag", "1b", 0.5, 0.5, 0], ["Sn", "1c", 0.5, 0.5, 0.5], ["Sn", "1d", 0, 0, 0.5], ["Sn", "2g", 0, 0.5, 0.8566]], "relaxed_in": "r²SCAN", "starting_structure": "a guess, made by putting other elements into a known structure and scaling its cell"}, "values": {"plasma_frequency_eV": 4.77, "rms_fermi_velocity_1e5_m_per_s": 6.58, "resistivity_times_mean_free_path_1e-16_ohm_m2": 14.5, "lowest_plasma_frequency_eV": 4.33, "highest_plasma_frequency_eV": 4.98, "resistivity_times_mean_free_path_along_best_axis_1e-16_ohm_m2": 13.0, "resistivity_times_mean_free_path_along_worst_axis_1e-16_ohm_m2": 19.0}, "ground_state": {"method": "r²SCAN", "program": "dft", "energy_above_hull_meV_per_atom": 58, "magnetic_order": "none"}, "notes_on_the_results": {"notes": ["The plasma frequency is 4.98 eV in the ab plane and 4.33 along c, with a root mean square of 4.77. On their own k-mesh, these sums have 0.40 states per eV and atom at the Fermi level.", "The resistivity times λ is 13.0 × 10⁻¹⁶ Ω m² in the ab plane and 19.0 along c, with a harmonic mean of 14.5."]}, "run_times": {"this_property": ["r²SCAN single point with band energies (10 atoms, 256 k-points, bands at 50 k-points): 34 s on 4 vCPUs (AMD EPYC).", "r²SCAN single point with band energies, 4 runs (10 atoms, 256 k-points): from 15 s (bands at 115 k-points) to 35 s (bands at 320 k-points) on 16 vCPUs (AMD EPYC), summing to 1.7 min.", "BoltzTraP2, band interpolation and Boltzmann transport, 3 runs (10 atoms, 6 bands): from 5 s (50 irreducible k-points) to 7 s (115 irreducible k-points) on 4 vCPUs (AMD EPYC), summing to 18 s.", "Together these used 31 vCPU-minutes."]}}